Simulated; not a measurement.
{"subject": "a clean grain boundary", "material": "TiC (rock salt)", "boundary": "Σ67 (337)[1-10] symmetric tilt boundary", "method": "Plane-wave PAW DFT in our DFT code, at 0 K, without vibrations or spin–orbit coupling. The cell is a periodic bicrystal of 88 atoms, with two equivalent boundaries about 12 Å apart. r²SCAN relaxed its atoms (to 0.01 eV/Å, from a shaken start in place of the program's test for saddles) and its third vector, with the other two held at r²SCAN's bulk lattice. The boundary's energy is the bicrystal's excess over the perfect crystal, on the same k-points in the plane. The work of separation is the energy to part one boundary into two faces in the same repeat, so it has no plastic work and no larger reconstruction. The faces are as the cut leaves them, and may keep part of the boundary. r²SCAN relaxed the faces on a coarser mesh, and their energy is on the bicrystal's. The values in PBEsol and RPBE are single points on r²SCAN's structures, scaled evenly to each method's own bulk volume. The bicrystal's mesh has 90 k-points, a Gaussian smearing of 0.15 eV is extrapolated to none, and the smooth cutoff's middle is 450 eV in r²SCAN, 450 eV in PBEsol and 450 eV in RPBE. The search for lower electronic states was on for these energies.", "search": "Potentials only proposed the structures. 3,324 trials, many with annealing, varied the grains' slide and the boundary's number of atoms, in repeats of up to 2 coincidence cells, at the crystal's own composition. Most ran on the learned potential NEP89, and the learned potential PET-MAD ranked the best. The first two searches, which were independent, ended on the same energy. r²SCAN relaxed 5 candidates, and this is the lowest that ended soundly, or the simplest within 0.003 J/m² plus 0.7% of it. The cut is the weakest that the potential found among 94 flat and wavy ones, with the two weakest compared in r²SCAN.", "lab_check": "Our energies of conducting compounds' boundaries have no lab check, as we found no usable measurement.", "our_tests": "These are of samples from all our crystals. Of 62 boundaries searched again, about three times as long and from other seeds, 4 fell by 3 to 5% in energy and no other by over 1%. In 30, grains 1.7 times as thick changed the energy by 1.3% on average (at most 6.5%), and the excess volume by 0.03 Å (10% of its mean). Relaxing 13 again, with no symmetry and the program's own tolerances and test for saddles, left 12 within 0.5%, while one grain of the other transformed. On six, VASP's r²SCAN was within 3% of our DFT code's in the work of separation, and in the energy within 4%, or 0.003 J/m² for a twin of 0.02.", "doubts": ["Its work of separation is an upper bound, as a larger repeat or a further search may find a weaker cut."], "geometry": {"relation": "The upper grain is the lower one turned by 180° about the boundary's normal.", "disorientation_deg": 60.5, "lower_grain's_directions": {"x": "[1-10]", "y": "[77-6]"}, "r²SCAN_lattice_constants_A": [4.328, 4.328, 4.328], "in_series": ["symmetric tilt about [1-10], at 62.4° (the tilt angle, which is 0° on (001))"]}, "boundary_energy_J_m2": {"r²SCAN": 2.186, "PBEsol": 1.988, "RPBE": 1.818}, "work_of_separation_J_m2": {"r²SCAN": 4.3, "PBEsol": 4.71, "RPBE": 3.55}, "agreement": "The methods agree on the sign of the boundary's energy, and span 17% of r²SCAN's value. The methods agree on the sign of the work of separation, and span 27% of r²SCAN's value.", "r²SCAN_plain_faces": {"about": "r²SCAN relaxed the perfect crystal's slab, 14 Å thick or more and in its smallest repeat, at the flat cut on this plane that the potential found weakest. Where the grains' planes differ, it's the mean of their two slabs. They weren't rebuilt, and here lie well above the faces that the boundary's own cut leaves. The work to those faces is the work of that cleaving less the boundary's energy.", "work_of_cleaving_the_perfect_crystal_J_m2": 8.41, "work_of_separation_to_those_faces_J_m2": 6.23}, "r²SCAN_form": {"about": "A bond joins unlike atoms within 2.7 Å, so any between like atoms go uncounted. An atom is disturbed if its nearest shells, of twelve or more atoms, lie, as a root mean square, over a tenth of the shortest bond from their places in either grain. A hole's radius is the distance from its middle to the nearest nucleus. Counts are for one boundary.", "excess_volume_A3_per_A2": 0.18, "repeat_in_coincidence_cells": 1, "repeat's_area_A2": 38.3, "the_boundary's_plane_is": "no mirror or glide plane", "disturbed_atoms_per_nm2": 62.6, "net_bonds_missing_per_nm2": 10.4, "bonds_cut_in_separation_per_nm2": 26.1, "shortest_distances_A": {"bicrystal": {"C–C": 1.38, "C–Ti": 2.0, "Ti–Ti": 2.88}, "bulk": {"C–C": 3.06, "C–Ti": 2.16, "Ti–Ti": 3.06}}, "roomiest_hole's_radius_A": {"bicrystal": 1.98, "bulk": 1.87}}, "r²SCAN_sites": {"about": "The 12 most disturbed of the boundary's unlike sites, and then the bulk's.", "columns": ["element", "height_over_the_boundary_A", "in_each_repeat", "bonds", "shortest_bond_A", "mean_bond_A", "voronoi_volume_A3"], "rows": [["C", 1.04, 1, 6, 2.23, 2.33, 9.6], ["C", 0.13, 1, 7, 2.2, 2.38, 9.5], ["C", -0.1, 1, 4, 2.21, 2.35, 11.1], ["Ti", -0.52, 1, 4, 2.09, 2.12, 12.4], ["C", 1.43, 1, 5, 2.26, 2.32, 10.3], ["C", -1.19, 1, 5, 2.09, 2.15, 8.3], ["Ti", -0.11, 1, 7, 2.02, 2.27, 10.7], ["C", -0.97, 1, 5, 2.01, 2.12, 8.0], ["Ti", -0.96, 1, 5, 2.09, 2.21, 12.5], ["Ti", 1.09, 1, 5, 2.13, 2.21, 12.3], ["Ti", 1.12, 1, 5, 2.01, 2.12, 10.6], ["Ti", 2.14, 1, 5, 2.0, 2.16, 11.1], ["Ti", "bulk", null, 6, 2.16, 2.16, 10.1], ["C", "bulk", null, 6, 2.16, 2.16, 10.1]]}, "r²SCAN_other_forms": [{"repeat_in_coincidence_cells": 2, "boundary_energy_J_m2": 2.313, "excess_volume_A3_per_A2": 0.23}, {"repeat_in_coincidence_cells": 1, "boundary_energy_J_m2": 2.328, "excess_volume_A3_per_A2": 0.24}], "r²SCAN_structure": {"about": "The relaxed bicrystal, in Cartesian Å. One boundary lies at z = 11.81, and the other at about 0.", "cell": [[3.06, 0.0, 0.0], [-1.53, 12.524, 0.0], [0.0, 0.0, 23.62]], "atoms": ["C 0.77 10.01 0.13", "C 0.77 6.82 1.04", "Ti 2.30 3.79 1.09", "Ti -0.77 11.24 1.12", "C 0.77 5.42 1.43", "C 2.30 0.06 1.60", "Ti 0.77 8.94 2.14", "Ti 0.77 1.37 2.37", "C -0.77 10.15 2.80", "Ti -0.77 6.49 2.84", "C 2.30 2.77 2.95", "Ti 0.77 11.53 3.58", "C 0.77 7.72 3.72", "Ti 0.77 4.00 3.90", "C 0.77 0.32 4.21", "C 2.30 5.33 4.61", "Ti -0.77 9.06 4.63", "Ti 2.30 1.60 5.00", "C 0.77 10.37 5.36", "Ti 0.77 6.62 5.53", "C 0.77 2.93 5.70", "Ti -0.77 11.69 6.12", "C -0.77 7.92 6.37", "Ti 2.30 4.23 6.53", "C 2.30 0.48 6.85", "Ti 0.77 9.24 7.18", "C 0.77 5.53 7.34", "Ti 0.77 1.78 7.57", "C -0.77 10.54 7.97", "Ti -0.77 6.82 8.18", "C 2.30 3.10 8.35", "Ti 0.77 11.85 8.71", "C 0.77 8.12 9.06", "Ti 0.77 4.40 9.12", "C 0.77 0.64 9.52", "Ti -0.77 9.42 9.77", "C 2.30 5.78 10.09", "Ti 2.30 1.99 10.12", "C 0.77 10.73 10.62", "C 0.77 3.35 10.84", "Ti 0.77 6.99 10.85", "Ti -0.77 11.99 11.29", "Ti 2.30 4.55 11.70", "C 0.77 9.79 11.71", "C 0.77 2.51 11.94", "C 0.77 5.71 12.85", "Ti -0.77 8.73 12.90", "Ti 2.30 1.28 12.93", "C 0.77 7.10 13.24", "C -0.77 12.47 13.41", "Ti 0.77 3.58 13.95", "Ti 0.77 11.16 14.18", "C 2.30 2.37 14.61", "Ti 2.30 6.03 14.65", "C -0.77 9.76 14.76", "Ti 0.77 1.00 15.39", "C 0.77 4.80 15.53", "Ti 0.77 8.52 15.71", "C 0.77 12.20 16.02", "C -0.77 7.19 16.42", "Ti 2.30 3.46 16.44", "Ti -0.77 10.92 16.81", "C 0.77 2.15 17.17", "Ti 0.77 5.91 17.34", "C 0.77 9.60 17.51", "Ti 2.30 0.84 17.93", "C 2.30 4.60 18.18", "Ti -0.77 8.29 18.34", "C -0.77 12.04 18.66", "Ti 0.77 3.29 18.99", "C 0.77 6.99 19.15", "Ti 0.77 10.74 19.38", "C 2.30 1.98 19.78", "Ti 2.30 5.70 19.99", "C -0.77 9.42 20.16", "Ti 0.77 0.67 20.52", "C 0.77 4.40 20.87", "Ti 0.77 8.13 20.93", "C 0.77 11.89 21.32", "Ti 2.30 3.11 21.58", "C -0.77 6.74 21.90", "Ti -0.77 10.54 21.93", "C 0.77 1.79 22.43", "C 0.77 9.18 22.65", "Ti 0.77 5.54 22.66", "Ti 2.30 0.54 23.10", "Ti -0.77 7.97 23.51", "C 0.77 2.74 23.52"]}, "notes_on_the_results": {"doubts": ["In r²SCAN, PBEsol and RPBE the cleaved cell is spin-polarised."]}, "run_times": ["search for the boundary's low forms, on the learned potential NEP89 (in LAMMPS) and the learned potential PET-MAD, 4 runs: 993 to 1,305 s each on 16 vCPUs (AMD EPYC, Intel Xeon).", "r²SCAN relaxation of the bulk, in our DFT code (2 atoms): 14 s on 16 vCPUs (AMD EPYC).", "r²SCAN relaxation of one form of the boundary, with single points of it and of the perfect crystal, in our DFT code, 3 runs (88 to 96 atoms): 231 to 706 s each on 16 vCPUs (AMD EPYC, Intel Xeon).", "r²SCAN relaxation of one form of the boundary, with single points of it and of the perfect crystal, in our DFT code, 2 runs (184 atoms): 45 to 51 s each on one H100.", "r²SCAN single points of the bicrystal and the perfect crystal, in our DFT code, 3 runs (88 to 184 atoms): 47 to 61 s each on one H100.", "search for the weakest cut, on the learned potential PET-MAD (88 atoms): 167 s on 16 vCPUs (AMD EPYC).", "r²SCAN relaxation and single point of the cleaved cell, in our DFT code, 3 runs (54 to 88 atoms): 139 to 250 s each on one H100.", "PBEsol relaxation of the bulk, in our DFT code (2 atoms): 14 s on 16 vCPUs (AMD EPYC).", "PBEsol single points of the bicrystal and the perfect crystal, in our DFT code (88 atoms): 33 s on one H100.", "PBEsol single point of the cleaved cell, in our DFT code (88 atoms): 133 s on one H100.", "RPBE relaxation of the bulk, in our DFT code (2 atoms): 12 s on 16 vCPUs (AMD EPYC).", "RPBE single points of the bicrystal and the perfect crystal, in our DFT code (88 atoms): 40 s on one H100.", "RPBE single point of the cleaved cell, in our DFT code (88 atoms): 81 s on one H100.", "search for the perfect crystal's weakest flat cut, on the learned potential PET-MAD (54 atoms): 29 s on 8 vCPUs (AMD EPYC)."]}